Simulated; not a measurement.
{"series": "Adsorption of the chlorosilanes on Si(111), with one OH on each top Si atom", "what_changes": "the number of Cl", "about": "These values are gathered from the members' own records, and the series may have further members that aren't given here. A pair of members is compared in the methods that have both. The methods disagree on it if two put it in opposite orders, each by more than any stated margin, and it's otherwise too close to tell if one is within that margin. Signs are counted likewise. A percentage is null where the mean size is within the margin. Agreement between methods doesn't show that they're right.", "quantities": [{"quantity": "adsorption energy, in eV", "methods_and_checks": ["Plane-wave PAW DFT, with one adsorbate in a periodic slab's cell. A learned potential proposed the poses, r²SCAN+rVV10 relaxed the best, and the other functionals took its lowest structure, which they relaxed again on metals and left as it was elsewhere, so another form may be lower in them. Each value is for the lowest structure found in which the adsorbate stays whole, counted from the clean slab and the free adsorbate, and is negative for binding. A member that reacted in every start, or in effect in its lowest structure, is missing. Reactions weren't searched for and no barrier was calculated, so a member with no remark on a lower product may be only metastable too. Members can also differ in their cell, as each one's coverage shows, and unlike surfaces in their slab's thickness and in how fully they're ended."], "members": [{"member": "SiH4", "note": "0.9 per nm²; no bond to the surface; its class is unchecked against measurements", "r²SCAN+rVV10": -0.2, "rev-vdW-DF2": -0.19, "RPBE-D3": -0.19, "HSE06-D3": -0.24, "ωB97M-V": -0.21}, {"member": "SiH2Cl2", "note": "0.9 per nm²; hydrogen-bonded; its class is unchecked against measurements", "r²SCAN+rVV10": -0.41, "rev-vdW-DF2": -0.36, "RPBE-D3": -0.28, "HSE06-D3": -0.47, "ωB97M-V": -0.48}, {"member": "SiCl4", "note": "0.9 per nm²; hydrogen-bonded; its class is unchecked against measurements", "r²SCAN+rVV10": -0.34, "rev-vdW-DF2": -0.3, "RPBE-D3": -0.33, "HSE06-D3": -0.4, "ωB97M-V": -0.35}], "agreement": {"margin": 0.05, "all methods": {"on_each_member's_sign": {"agree": 3, "disagree": 0}, "on_each_pair's_order": {"agree": 2, "disagree": 0, "too_close_to_tell": 1}}, "rev-vdW-DF2 against r²SCAN+rVV10": {"on_each_member's_sign": {"agree": 3, "disagree": 0}, "on_each_pair's_order": {"agree": 3, "disagree": 0}, "mean_difference": 0.0333, "mean_absolute_difference_as_percent_of_the_mean_size": 10.5, "mean_absolute_difference_in_changes_between_members_as_percent_of_their_mean_size": 19.0}, "RPBE-D3 against r²SCAN+rVV10": {"on_each_member's_sign": {"agree": 3, "disagree": 0}, "on_each_pair's_order": {"agree": 2, "disagree": 0, "too_close_to_tell": 1}, "mean_difference": 0.05, "mean_absolute_difference_as_percent_of_the_mean_size": 15.8, "mean_absolute_difference_in_changes_between_members_as_percent_of_their_mean_size": 57.1}, "HSE06-D3 against r²SCAN+rVV10": {"on_each_member's_sign": {"agree": 3, "disagree": 0}, "on_each_pair's_order": {"agree": 3, "disagree": 0}, "mean_difference": -0.0533, "mean_absolute_difference_as_percent_of_the_mean_size": 16.8, "mean_absolute_difference_in_changes_between_members_as_percent_of_their_mean_size": 9.5}, "ωB97M-V against r²SCAN+rVV10": {"on_each_member's_sign": {"agree": 3, "disagree": 0}, "on_each_pair's_order": {"agree": 3, "disagree": 0}, "mean_difference": -0.03, "mean_absolute_difference_as_percent_of_the_mean_size": 9.5, "mean_absolute_difference_in_changes_between_members_as_percent_of_their_mean_size": 28.6}}}]}